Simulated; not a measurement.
{"formula": "FeTh8S17", "space_group": "C2/m", "property": "magnetic ground state among collinear orders", "method": {"name": "r²SCAN", "program": "dft", "known_error": "On insulators without a U in our tests, it told rightly whether a magnet has a net moment or is an antiferromagnet in 124 of 135, missed measured ordered moments by 0.4 μB on average, and gave an order to 9 of 22 that really have none. Its competing phases and elements may have used any of our builds. Put on one zero, their energies agreed within 0.13 meV per atom in nine of ten, but about one magnetic run in fifty ended in another state."}, "notes": ["The moments are spins alone, and a site's is that within a sphere whose radius is about 0.4 of its atom's shortest bond.", "A label such as S2 counts that element's sites, in the structure's order.", "The values with spin–orbit coupling rest on a further run, with no atom moved and the spins started along c. All the others leave it out."], "caution": "Some of these results are doubtful; see the notes after them.", "values": {"magnetic_order": "antiferromagnetic", "kind_of_order_is_decided_in_this_method": true, "net_moment_μB_per_formula_unit": 0.0, "site_moments_μB": {"Fe": [3.4, -3.4], "S2": [0.03, -0.03], "S7": [0.04, -0.04]}, "with_spin_orbit": {"sizes_of_spin_moments_μB": {"Fe": 3.4}}, "without_it_on_the_same_k_points": {"sizes_of_spin_moments_μB": {"Fe": 3.4}}, "list_of_orders": [{"order": "the ground state's order (spins opposed in all of the Fe–Fe pairs at 8.11 Å and all at 10.72 Å)", "energy_meV_per_magnetic_atom": -7.1}, {"order": "spins opposed in half of the Fe–Fe pairs at 8.11 Å and all at 10.72 Å", "energy_meV_per_magnetic_atom": -5.0}, {"order": "spins opposed in all of the Fe–Fe pairs at 8.11 Å and none at 10.72 Å", "energy_meV_per_magnetic_atom": -4.6}, {"order": "spins opposed in half of the Fe–Fe pairs at 8.11 Å and none at 10.72 Å", "energy_meV_per_magnetic_atom": -2.6}, {"order": "parallel spins", "energy_meV_per_magnetic_atom": 0}]}, "structure": {"cell": {"a": 13.717, "b": 8.658, "c": 10.725, "beta": 100.96}, "sites": [["Fe", "2a", 0, 0, 0], ["Th", "4i", 0.2048, 0, 0.4535], ["Th", "4i", 0.3132, 0, 0.9755], ["Th", "8j", 0.055, 0.2442, 0.7065], ["S", "2c", 0, 0, 0.5], ["S", "4i", 0.0602, 0, 0.2257], ["S", "4i", 0.2056, 0, 0.7195], ["S", "4i", 0.3058, 0, 0.2444], ["S", "4i", 0.4768, 0, 0.8315], ["S", "8j", 0.1274, 0.3032, 0.471], ["S", "8j", 0.1327, 0.1922, 0.9683]], "relaxed_in": "r²SCAN", "starting_structure": "a guess, made by putting other elements into another crystal's structure, and relaxing or resizing it with learned potentials"}, "ground_state": {"method": "r²SCAN", "program": "dft", "energy_above_hull_meV_per_atom": 7}, "notes_on_the_results": {"notes": ["By their coarse meshes of k-points, the list's energies can be several meV off.", "Spins are opposed in all of the Fe–Fe pairs at 8.11 Å and in none at 8.66 Å. With its spins parallel, the net moment is 4.00 μB per formula unit, which counts the spin outside the spheres too.", "This is the lowest state found from seven collinear starts. The list's distances and energies, per Fe, are from rougher runs with fewer k-points, on the structure relaxed from parallel spins. With the full k-points, and relaxed only where that promised a gain, this state lies 7.1 meV per Fe below parallel spins. Relaxing this order promised next to no gain, so its structure is the one to which the parallel start relaxed. The list leaves out further states, from −2.5 up.", "Other spin states of Fe were relaxed from the one that is given, of a net 4 μB per Fe, with any net moment held. They kept its symmetry, so another distortion could lower them. The state without spin polarisation lies 878 meV per Fe higher. The state of 2 μB lies 686 meV per Fe higher.", "Without a U, the gap in r²SCAN of a compound with moments on an open d shell can be several times too narrow."]}}